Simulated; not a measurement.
{"material": "I4/m Nb₄N₅(001) on F-43m InSb(110)", "family": "metals on semiconductors and insulators", "design": {"substrate": "InSb", "film": "Nb4N5", "fit": 1}, "method": "One abrupt interface between two stoichiometric slabs in vacuum, at 0 K, with the film strained to the substrate. Indices are on the axes of each space group's standard setting. Each crystal was relaxed beforehand in r²SCAN+rVV10 in VASP. The learned potential PET-MAD ranked its faces and endings, and with D3 chose the arrangement, and but for magnetic metals and some other magnets set the film's thinning and inner displacements and each slab's far face, which DFT holds as they are. r²SCAN+rVV10 in our DFT code (PAW, 480 eV, dipole correction) relaxed up to 6 Å on each side of the interface, and the same atoms of each slab alone, for up to three pairs of endings. The values are those of the pair with the highest work of separation less the cost of its two cuts, which is the potential's less what the bare slabs gain in DFT. Band edges are those of the unstrained bulk crystals in HSE06, plus any spin–orbit shift from r²SCAN in VASP, lined up by the atoms' potentials in each slab's middle, and followed to the interface along any field there.", "check_against_measurements": {"summary": "The barriers were compared with published measurements on 249 pairs, whatever face was measured and with a pair's two barriers related by its measured gap, and were 0.45 eV off for electrons and 0.53 for holes (root mean square), with the largest misses on wide gaps. Their differences between two substrates under one metal beat predicting none, though for electrons only narrowly without the gaps of over 5 eV, but those between two metals on one substrate didn't: they were 0.44 eV off against 0.38, though 70% of those measured at 0.2 eV or more had the right sign. The works were compared with those of 62 pairs, mostly from liquid drops on ceramics or glass and then raised by 28% (the median by which the solid metals' calculated surface energies exceed their liquids' measured surface tensions), and were 0.76 J/m² too high on average, most of all on nitrides, SiC and diamond, and their differences were worse than predicting none (1.04 against 0.54 J/m²). The dipole is unchecked. Where two metals' barriers were calculated to differ by 0.65 eV or more, the measured difference was typically a third of that, so a ranking of metals is the calculation's, and may not hold in real contacts. The 25 electron barriers that were calculated at 0.6 eV or less, with 1.5 eV or more for holes, were 0.5 eV too low on average. About a fifth of the library was added after this comparison: most of its magnets, ordered alloys and semimetals, every crystal of over 24 atoms, and those with Pr, Nd or a noble gas. Eleven electron barriers with those metals, seven of them Cr's, were then 0.77 eV off, or 0.43 without Cr on BN, which was 2.2 eV too low. Three more were stopped unfinished.", "properties": {"electron barrier": {"bar": "missed, with an error in a change of substrate of 0.63 eV, against a bar of 0.40 and 1.31 for predicting no change", "least_change_taken_as_resolved": "0.65 eV"}, "hole barrier": {"bar": "missed, with an error in a change of substrate of 0.80 eV, against a bar of 0.40 and 1.71 for predicting no change", "least_change_taken_as_resolved": "0.8 eV"}}, "failed": {"a barrier's change between two metals on one substrate": "an error of 0.44 eV, against a bar of 0.40 and 0.38 for predicting no change", "work of separation": "an error in a change of 1.04 J/m², against a bar of 0.45 and 0.54 for predicting no change"}}, "known_limit": "Against measurements of liquid metals on crystals with a gap, this method's works of separation did worse than predicting no change. They are those of ideal, clean faces, and can be many times the measured ones, above all on diamond, SiC and nitrides. Our DFT code often warns that a k-mesh, which is shifted off Γ, lacks the crystal's symmetry. For 107 bulk crystals with that warning, the HSE06 gaps were within 0.1 eV of VASP's. Its effect on the slabs is untested.", "warnings": ["Nothing tests how far the two crystals would react in time, or whether this interface could be grown. Other faces, endings or oxygen contents can give very different values."], "caution": "Some of these results are doubtful; see the notes after them.", "substrate": {"formula": "InSb", "space_group": "F-43m", "lattice_lengths_A": [6.528, 6.528, 6.528], "face": "(110)", "cells_in_the_ending": 1, "outer_planes_before_relaxing": "InSb, InSb at 2.3 Å", "on_the_relaxed_bare_face": "each element's outermost atom lies at a depth of 0.0 Å for Sb and 0.8 Å for In", "hse06_gap_eV": 0.09, "r2scan_rvv10_gap_without_spin_orbit_coupling_eV": 0.09, "spin_orbit_coupling_included": true, "bare_ionisation_energy_eV": 4.59, "bare_electron_affinity_eV": 4.51}, "film": {"formula": "Nb4N5", "space_group": "I4/m", "lattice_lengths_A": [6.866, 6.866, 4.275], "face": "(001)", "cells_in_the_ending": 1, "outer_planes_before_relaxing": "Nb₄N₅, Nb₄N₅ at 2.1 Å", "on_the_relaxed_bare_face": "each element's outermost atom lies at a depth of 0.0 Å for N and 0.5 Å for Nb", "note": "The lattice lengths are the unstrained crystal's, and the bare levels the strained film's.", "bare_work_function_eV": 3.09}, "fit": "2 cells of Nb₄N₅(001) on 3 of InSb(110), with [100] along [001], in 90.4 Å² and 168 atoms; the film is strained by +0.8% and −4.9% in the plane and +1.1% along its normal", "values": {"electron_barrier_eV": -0.27, "hole_barrier_eV": 0.35, "work_of_separation_J_per_m2": 0.62, "shortest_distance_across_A": 2.92, "interface_dipole_eV": -1.15}, "standard_errors": {"electron_barrier_eV": 0.27, "hole_barrier_eV": 0.27, "interface_dipole_eV": 0.27}, "definitions": {"electron_barrier_eV": "The substrate's conduction edge less the Fermi level.", "hole_barrier_eV": "The Fermi level less the substrate's valence edge.", "work_of_separation_J_per_m2": "The energy to part the interface into two relaxed slabs, with the film still strained.", "shortest_distance_across_A": "The shortest distance between an atom of the substrate and one of the film.", "interface_dipole_eV": "How far joining raises the film's levels against the substrate's, from where a common vacuum level puts them.", "standard_errors": "Rough allowances for tied endings, a field in a slab, charge in r²SCAN's bands or a semimetal's gap on the k-mesh. They aren't statistical, and leave out the method's own error."}, "search": ["the learned potential PET-MAD, with D3's dispersion, relaxed 32 placings, and has a work of separation of 0.59 J/m² for this one", "InSb ends, before relaxing and in one cell of its face, in InSb, InSb at 2.3 Å", "Nb₄N₅ ends, before relaxing and in one cell of its face, in Nb₄N₅, Nb₄N₅ at 2.1 Å"], "other_endings": [], "bonding": "shortest distance across 2.92 Å (Nb–In, the film's atom first); contacts within 1.17 times their covalent radii and 0.7 Å of both atoms' shortest: Nb–In 2.2 per nm² at 2.92–3.51 Å, Nb–Sb 3.3 per nm² at 2.99–3.18 Å", "structure": {"cell_A": [[0.0, 6.528, 0.0], [-13.847, 0.0, 0.0], [0.0, 0.0, 50.4]], "symbols": "In Sb In Sb In Sb In Sb In Sb In Sb In Sb In Sb In Sb In Sb In Sb In Sb In Sb In Sb In Sb In Sb In Sb In Sb In Sb In Sb In Sb In Sb In Sb In Sb In Sb In Sb In Sb In Sb In Sb In Sb Nb Nb Nb Nb N N N N N Nb Nb Nb Nb N N N N N Nb Nb Nb Nb N N N N N Nb Nb Nb Nb N N N N N Nb Nb Nb Nb N N N N N Nb Nb Nb Nb N N N N N Nb Nb Nb Nb N N N N N Nb Nb Nb Nb N N N N N Nb Nb Nb Nb N N N N N Nb Nb Nb Nb N N N N N Nb Nb Nb Nb N N N N N Nb Nb Nb Nb N N N N N", "substrate_atoms": 60, "positions_from_the_learned_potential_A": [[-6.93, 3.73, 8.49], [-9.23, 5.1, 7.67], [-9.22, 6.47, 10.17], [-6.92, 1.58, 10.27], [-6.92, 3.26, 12.54], [-9.23, 4.9, 12.54], [-9.23, 0.0, 14.85], [-6.92, 1.63, 14.85], [-6.92, 3.26, 17.16], [-9.23, 4.9, 17.16], [-9.23, 0.0, 19.46], [-6.92, 1.63, 19.46], [-6.92, 3.26, 21.77], [-9.23, 4.9, 21.77], [-9.23, 0.0, 24.08], [-6.92, 1.63, 24.08], [-6.94, 3.27, 26.38], [-9.23, 4.88, 26.37], [-9.15, 6.33, 28.77], [-7.07, 1.85, 28.79], [-2.31, 3.73, 8.49], [-4.62, 5.1, 7.67], [-4.61, 6.47, 10.17], [-2.3, 1.58, 10.27], [-2.31, 3.26, 12.54], [-4.62, 4.9, 12.54], [-4.62, 0.0, 14.85], [-2.31, 1.63, 14.85], [-2.31, 3.26, 17.16], [-4.62, 4.9, 17.16], [-4.62, 0.0, 19.46], [-2.31, 1.63, 19.46], [-2.31, 3.26, 21.77], [-4.62, 4.9, 21.77], [-4.62, 0.0, 24.08], [-2.31, 1.63, 24.08], [-2.39, 3.28, 26.35], [-4.65, 4.97, 26.44], [-4.62, 0.47, 28.43], [-2.17, 1.86, 28.78], [-11.54, 3.73, 8.49], [-13.85, 5.1, 7.67], [-13.84, 6.47, 10.17], [-11.53, 1.58, 10.27], [-11.54, 3.26, 12.54], [0.0, 4.9, 12.54], [0.0, 0.0, 14.85], [-11.54, 1.63, 14.85], [-11.54, 3.26, 17.16], [0.0, 4.9, 17.16], [0.0, 0.0, 19.46], [-11.54, 1.63, 19.46], [-11.54, 3.26, 21.77], [0.0, 4.9, 21.77], [0.0, 0.0, 24.08], [-11.54, 1.63, 24.08], [-11.49, 3.21, 26.44], [-0.01, 4.76, 26.3], [-13.83, 0.26, 28.19], [-11.46, 1.54, 28.73], [-3.05, 1.88, 42.3], [-4.59, 5.67, 42.29], [-5.98, 3.0, 42.32], [-1.67, 4.55, 42.31], [-3.82, 3.77, 42.73], [-2.54, 6.4, 42.49], [-5.09, 1.15, 42.49], [-1.04, 2.5, 42.5], [-6.6, 5.05, 42.5], [-6.57, 5.16, 40.29], [-1.07, 2.39, 40.29], [-2.34, 6.4, 40.29], [-5.3, 1.14, 40.3], [-7.28, 0.51, 40.25], [-5.9, 3.14, 40.33], [-1.74, 4.41, 40.32], [-4.44, 5.66, 40.32], [-3.19, 1.89, 40.32], [-3.06, 1.91, 38.14], [-4.57, 5.64, 38.14], [-5.82, 3.1, 38.15], [-1.83, 4.44, 38.15], [-3.82, 3.77, 38.13], [-2.51, 6.41, 38.13], [-5.12, 1.14, 38.13], [-0.97, 2.46, 38.13], [-6.66, 5.09, 38.13], [-6.52, 5.17, 35.99], [-1.1, 2.38, 35.97], [-2.35, 6.37, 35.97], [-5.3, 1.18, 35.98], [-7.29, 0.51, 36.0], [-5.97, 3.14, 36.05], [-1.66, 4.41, 36.02], [-4.43, 5.72, 36.02], [-3.19, 1.83, 36.04], [-3.09, 1.89, 33.88], [-4.52, 5.65, 33.86], [-5.82, 3.13, 33.89], [-1.84, 4.4, 33.83], [-3.82, 3.77, 33.89], [-2.44, 6.4, 33.82], [-5.19, 1.14, 33.85], [-0.99, 2.41, 33.8], [-6.65, 5.14, 33.84], [-6.49, 5.15, 31.86], [-1.21, 2.41, 31.76], [-2.51, 6.27, 31.81], [-5.19, 1.27, 31.84], [-7.23, 0.49, 31.57], [-5.98, 3.15, 31.74], [-1.65, 4.42, 31.65], [-4.5, 5.76, 31.62], [-3.19, 1.8, 31.73], [-9.97, 1.88, 42.3], [-11.51, 5.67, 42.29], [-12.9, 3.0, 42.32], [-8.59, 4.55, 42.31], [-10.74, 3.77, 42.73], [-9.47, 6.4, 42.49], [-12.02, 1.15, 42.49], [-7.96, 2.5, 42.5], [-13.52, 5.05, 42.5], [-13.49, 5.16, 40.29], [-7.99, 2.39, 40.29], [-9.27, 6.4, 40.29], [-12.23, 1.14, 40.3], [-0.36, 0.51, 40.25], [-12.82, 3.14, 40.33], [-8.66, 4.41, 40.32], [-11.37, 5.66, 40.32], [-10.12, 1.89, 40.32], [-9.98, 1.91, 38.14], [-11.5, 5.64, 38.14], [-12.74, 3.1, 38.15], [-8.75, 4.44, 38.15], [-10.74, 3.77, 38.13], [-9.43, 6.41, 38.13], [-12.04, 1.14, 38.13], [-7.9, 2.46, 38.13], [-13.59, 5.09, 38.13], [-13.44, 5.17, 35.98], [-8.04, 2.38, 35.99], [-9.28, 6.37, 35.97], [-12.22, 1.18, 35.95], [-0.35, 0.5, 35.99], [-12.89, 3.14, 36.01], [-8.59, 4.41, 36.02], [-11.36, 5.72, 36.02], [-10.12, 1.83, 36.02], [-10.03, 1.87, 33.84], [-11.46, 5.69, 33.85], [-12.74, 3.12, 33.82], [-8.79, 4.4, 33.84], [-10.75, 3.77, 33.86], [-9.38, 6.4, 33.8], [-12.11, 1.15, 33.78], [-7.91, 2.42, 33.84], [-13.58, 5.14, 33.81], [-13.47, 5.19, 31.84], [-8.0, 2.39, 31.8], [-9.49, 6.19, 31.74], [-11.98, 1.4, 31.67], [-0.43, 0.49, 31.4], [-12.97, 3.17, 31.65], [-8.53, 4.4, 31.68], [-11.46, 5.79, 31.65], [-10.01, 1.78, 31.66]], "relaxed_positions_A": [[-6.93, 3.73, 8.49], [-9.23, 5.1, 7.67], [-9.22, 6.47, 10.17], [-6.92, 1.58, 10.27], [-6.92, 3.26, 12.54], [-9.23, 4.9, 12.54], [-9.23, 0.0, 14.85], [-6.92, 1.63, 14.85], [-6.92, 3.26, 17.16], [-9.23, 4.9, 17.16], [-9.23, 0.0, 19.46], [-6.92, 1.63, 19.46], [-6.92, 3.26, 21.77], [-9.23, 4.9, 21.77], [-9.23, 0.0, 24.08], [-6.92, 1.63, 24.08], [-6.93, 3.27, 26.4], [-9.22, 4.9, 26.38], [-9.21, 6.28, 28.82], [-7.14, 1.81, 28.8], [-2.31, 3.73, 8.49], [-4.62, 5.1, 7.67], [-4.61, 6.47, 10.17], [-2.3, 1.58, 10.27], [-2.31, 3.26, 12.54], [-4.62, 4.9, 12.54], [-4.62, 0.0, 14.85], [-2.31, 1.63, 14.85], [-2.31, 3.26, 17.16], [-4.62, 4.9, 17.16], [-4.62, 0.0, 19.46], [-2.31, 1.63, 19.46], [-2.31, 3.26, 21.77], [-4.62, 4.9, 21.77], [-4.62, 0.0, 24.08], [-2.31, 1.63, 24.08], [-2.4, 3.29, 26.37], [-4.66, 4.99, 26.46], [-4.65, 0.52, 28.43], [-2.16, 1.85, 28.82], [-11.54, 3.73, 8.49], [-13.85, 5.1, 7.67], [-13.84, 6.47, 10.17], [-11.53, 1.58, 10.27], [-11.54, 3.26, 12.54], [0.0, 4.9, 12.54], [0.0, 0.0, 14.85], [-11.54, 1.63, 14.85], [-11.54, 3.26, 17.16], [0.0, 4.9, 17.16], [0.0, 0.0, 19.46], [-11.54, 1.63, 19.46], [-11.54, 3.26, 21.77], [0.0, 4.9, 21.77], [0.0, 0.0, 24.08], [-11.54, 1.63, 24.08], [-11.46, 3.2, 26.45], [0.01, 4.74, 26.28], [-13.82, 0.33, 28.04], [-11.47, 1.57, 28.74], [-3.03, 1.82, 42.34], [-4.56, 5.61, 42.34], [-5.95, 2.94, 42.36], [-1.64, 4.49, 42.36], [-3.79, 3.72, 42.78], [-2.52, 6.34, 42.54], [-5.07, 1.09, 42.54], [-1.02, 2.44, 42.55], [-6.58, 4.99, 42.55], [-6.54, 5.1, 40.33], [-1.04, 2.33, 40.33], [-2.32, 6.35, 40.34], [-5.28, 1.08, 40.34], [-7.26, 0.45, 40.3], [-5.87, 3.08, 40.37], [-1.72, 4.35, 40.37], [-4.42, 5.61, 40.36], [-3.17, 1.83, 40.37], [-3.04, 1.85, 38.19], [-4.55, 5.59, 38.19], [-5.8, 3.05, 38.2], [-1.81, 4.39, 38.2], [-3.8, 3.72, 38.18], [-2.49, 6.35, 38.18], [-5.1, 1.09, 38.18], [-0.95, 2.4, 38.18], [-6.64, 5.04, 38.17], [-6.55, 5.12, 36.0], [-1.06, 2.32, 35.96], [-2.31, 6.31, 35.97], [-5.29, 1.13, 35.98], [-7.27, 0.46, 36.03], [-5.93, 3.1, 36.09], [-1.66, 4.34, 36.07], [-4.44, 5.67, 36.07], [-3.17, 1.76, 36.08], [-3.07, 1.86, 33.91], [-4.5, 5.58, 33.91], [-5.76, 3.05, 33.92], [-1.83, 4.37, 33.88], [-3.8, 3.72, 33.91], [-2.45, 6.36, 33.84], [-5.13, 1.07, 33.87], [-0.95, 2.36, 33.84], [-6.63, 5.05, 33.88], [-6.44, 5.11, 31.88], [-1.23, 2.34, 31.78], [-2.54, 6.19, 31.8], [-5.18, 1.2, 31.83], [-7.27, 0.41, 31.62], [-5.96, 3.09, 31.79], [-1.58, 4.38, 31.7], [-4.44, 5.63, 31.64], [-3.18, 1.77, 31.74], [-9.95, 1.82, 42.34], [-11.49, 5.61, 42.34], [-12.88, 2.94, 42.36], [-8.57, 4.49, 42.36], [-10.72, 3.72, 42.78], [-9.45, 6.34, 42.54], [-11.99, 1.09, 42.54], [-7.94, 2.44, 42.55], [-13.5, 4.99, 42.55], [-13.47, 5.1, 40.33], [-7.97, 2.33, 40.33], [-9.24, 6.35, 40.34], [-12.2, 1.08, 40.34], [-0.34, 0.45, 40.3], [-12.8, 3.08, 40.37], [-8.64, 4.35, 40.37], [-11.35, 5.61, 40.36], [-10.09, 1.83, 40.37], [-9.96, 1.85, 38.19], [-11.47, 5.59, 38.19], [-12.72, 3.05, 38.2], [-8.73, 4.39, 38.2], [-10.72, 3.72, 38.18], [-9.41, 6.35, 38.18], [-12.02, 1.09, 38.18], [-7.87, 2.4, 38.18], [-13.56, 5.04, 38.17], [-13.46, 5.12, 35.96], [-7.98, 2.32, 35.97], [-9.24, 6.3, 35.98], [-12.2, 1.14, 35.95], [-0.33, 0.46, 36.02], [-12.86, 3.1, 36.06], [-8.6, 4.33, 36.07], [-11.36, 5.68, 36.06], [-10.09, 1.76, 36.07], [-10.0, 1.83, 33.88], [-11.42, 5.61, 33.88], [-12.7, 3.06, 33.86], [-8.77, 4.37, 33.89], [-10.73, 3.72, 33.88], [-9.36, 6.36, 33.86], [-12.06, 1.08, 33.83], [-7.87, 2.36, 33.86], [-13.56, 5.09, 33.84], [-13.4, 5.17, 31.86], [-7.99, 2.31, 31.82], [-9.39, 6.1, 31.73], [-11.95, 1.39, 31.68], [-0.34, 0.46, 31.45], [-12.94, 3.13, 31.69], [-8.52, 4.32, 31.7], [-11.41, 5.76, 31.66], [-10.01, 1.75, 31.67]], "largest_force_eV_per_A": 0.076}, "notes_on_the_results": {"warnings": ["r²SCAN inverts InSb's bands, at least with spin–orbit coupling, so its shifts are those of its p and s levels at Γ, which were told apart once beforehand. Its edges are less sure for that.", "The Fermi level has reached r²SCAN's own conduction band, whose carriers hold it back, so the barriers are less sure. The edges are read just behind the relaxed atoms.", "A negative barrier's size isn't reliable, since the edges were corrected after the charge had settled, and the k-mesh misses the band's extremum. It means that there is little or no barrier, and that the other is about the gap."]}, "run_times": ["structure search with the learned potential PET-MAD and D3 (168 atoms): 233 s on 16 vCPUs (AMD EPYC).", "r²SCAN+rVV10 potentials and edges of a bulk crystal in our DFT code (2 atoms): 5 s on 16 vCPUs (AMD EPYC).", "HSE06 band edges of a bulk crystal in our DFT code (2 atoms): 6 s on 16 vCPUs (AMD EPYC).", "r²SCAN+rVV10 relaxation of a slab in our DFT code, 3 runs (60 to 168 atoms): 91 to 1,307 s each on 16 vCPUs (AMD EPYC, Intel Xeon).", "r²SCAN+rVV10 single point of a slab in our DFT code, 3 runs (60 to 168 atoms): 56 to 321 s each on 16 vCPUs (AMD EPYC, Intel Xeon)."]}